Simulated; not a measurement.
{"material": "Pm-3m LiTl(110) on P-3m1 Hf₂N₂S(01-11)", "family": "metals on semiconductors and insulators", "design": {"substrate": "Hf2N2S", "film": "LiTl", "fit": 1}, "method": "One abrupt interface between two stoichiometric slabs in vacuum, at 0 K, with the film strained to the substrate. Indices are on the axes of each space group's standard setting. Each crystal was relaxed beforehand in r²SCAN+rVV10 in VASP. The learned potential PET-MAD ranked its faces and endings, and with D3 chose the arrangement, and but for magnetic metals and some other magnets set the film's thinning and inner displacements and each slab's far face, which DFT holds as they are. r²SCAN+rVV10 in our DFT code (PAW, 480 eV, dipole correction) relaxed up to 6 Å on each side of the interface, and the same atoms of each slab alone, for up to three pairs of endings. The values are those of the pair with the highest work of separation less the cost of its two cuts, which is the potential's less what the bare slabs gain in DFT. Band edges are those of the unstrained bulk crystals in HSE06, plus any spin–orbit shift from r²SCAN in VASP, lined up by the atoms' potentials in each slab's middle, and followed to the interface along any field there.", "check_against_measurements": {"summary": "The barriers were compared with published measurements on 249 pairs, whatever face was measured and with a pair's two barriers related by its measured gap, and were 0.45 eV off for electrons and 0.53 for holes (root mean square), with the largest misses on wide gaps. Their differences between two substrates under one metal beat predicting none, though for electrons only narrowly without the gaps of over 5 eV, but those between two metals on one substrate didn't: they were 0.44 eV off against 0.38, though 70% of those measured at 0.2 eV or more had the right sign. The works were compared with those of 62 pairs, mostly from liquid drops on ceramics or glass and then raised by 28% (the median by which the solid metals' calculated surface energies exceed their liquids' measured surface tensions), and were 0.76 J/m² too high on average, most of all on nitrides, SiC and diamond, and their differences were worse than predicting none (1.04 against 0.54 J/m²). The dipole is unchecked. Where two metals' barriers were calculated to differ by 0.65 eV or more, the measured difference was typically a third of that, so a ranking of metals is the calculation's, and may not hold in real contacts. The 25 electron barriers that were calculated at 0.6 eV or less, with 1.5 eV or more for holes, were 0.5 eV too low on average. About a fifth of the library was added after this comparison: most of its magnets, ordered alloys and semimetals, every crystal of over 24 atoms, and those with Pr, Nd or a noble gas. Eleven electron barriers with those metals, seven of them Cr's, were then 0.77 eV off, or 0.43 without Cr on BN, which was 2.2 eV too low. Three more were stopped unfinished.", "properties": {"electron barrier": {"bar": "missed, with an error in a change of substrate of 0.63 eV, against a bar of 0.40 and 1.31 for predicting no change", "least_change_taken_as_resolved": "0.65 eV"}, "hole barrier": {"bar": "missed, with an error in a change of substrate of 0.80 eV, against a bar of 0.40 and 1.71 for predicting no change", "least_change_taken_as_resolved": "0.8 eV"}}, "failed": {"a barrier's change between two metals on one substrate": "an error of 0.44 eV, against a bar of 0.40 and 0.38 for predicting no change", "work of separation": "an error in a change of 1.04 J/m², against a bar of 0.45 and 0.54 for predicting no change"}}, "known_limit": "Against measurements of liquid metals on crystals with a gap, this method's works of separation did worse than predicting no change. They are those of ideal, clean faces, and can be many times the measured ones, above all on diamond, SiC and nitrides.", "warnings": ["Nothing tests how far the two crystals would react in time, or whether this interface could be grown. Other faces, endings or oxygen contents can give very different values."], "substrate": {"formula": "Hf2N2S", "space_group": "P-3m1", "lattice_lengths_A": [3.571, 3.571, 6.394], "face": "(01-11)", "cells_in_the_ending": 1, "outer_planes_before_relaxing": "N, Hf₂S at 0.8 Å, N at 1.7 Å, N at 2.8 Å", "on_the_relaxed_bare_face": "each element's outermost atom lies at a depth of 0.0 Å for N, 0.6 Å for S and 0.7 Å for Hf", "hse06_gap_eV": 1.75, "r2scan_rvv10_gap_without_spin_orbit_coupling_eV": 1.18, "spin_orbit_coupling_included": true, "bare_ionisation_energy_eV": 5.6, "bare_electron_affinity_eV": 3.85}, "film": {"formula": "LiTl", "space_group": "Pm-3m", "lattice_lengths_A": [3.43, 3.43, 3.43], "face": "(110)", "cells_in_the_ending": 1, "outer_planes_before_relaxing": "LiTl, LiTl at 2.4 Å", "on_the_relaxed_bare_face": "each element's outermost atom lies at a depth of 0.0 Å for Li and 0.1 Å for Tl", "note": "The lattice lengths are the unstrained crystal's, and the bare levels the strained film's.", "bare_work_function_eV": 3.61}, "fit": "3 cells of LiTl(110) on 2 of Hf₂N₂S(01-11), with [001] along [2-1-10], in 50.7 Å² and 110 atoms; the film is strained by +4.1% and −2.4% in the plane and −1.1% along its normal", "values": {"electron_barrier_eV": 0.37, "hole_barrier_eV": 1.38, "work_of_separation_J_per_m2": 0.87, "shortest_distance_across_A": 2.0, "interface_dipole_eV": -0.6}, "standard_errors": {}, "definitions": {"electron_barrier_eV": "The substrate's conduction edge less the Fermi level.", "hole_barrier_eV": "The Fermi level less the substrate's valence edge.", "work_of_separation_J_per_m2": "The energy to part the interface into two relaxed slabs, with the film still strained.", "shortest_distance_across_A": "The shortest distance between an atom of the substrate and one of the film.", "interface_dipole_eV": "How far joining raises the film's levels against the substrate's, from where a common vacuum level puts them."}, "search": ["the learned potential PET-MAD, with D3's dispersion, relaxed 32 placings, and has a work of separation of 0.91 J/m² for this one", "Hf₂N₂S ends, before relaxing and in one cell of its face, in N, Hf₂S at 0.8 Å, N at 1.7 Å, N at 2.8 Å", "LiTl ends, before relaxing and in one cell of its face, in LiTl, LiTl at 2.4 Å"], "other_endings": [], "bonding": "shortest distance across 2.00 Å (Li–N, the film's atom first); contacts within 1.17 times their covalent radii and 0.7 Å of both atoms' shortest: Li–N 3.9 per nm² at 2.00–2.03 Å, Li–S 2.0 per nm² at 2.34 Å, Tl–Hf 5.9 per nm² at 3.22–3.44 Å", "structure": {"cell_A": [[3.571, 0.0, 0.0], [0.0, 14.205, 0.0], [0.0, 0.0, 46.08]], "symbols": "N Hf S Hf N N Hf S Hf N N Hf S Hf N N Hf S Hf N N Hf S Hf N N Hf S Hf N N Hf S Hf N N Hf S Hf N N Hf S Hf N N Hf S Hf N N Hf S Hf N N Hf S Hf N N Hf S Hf N N Hf S Hf N N Hf S Hf N N Hf S Hf N Li Tl Li Tl Li Tl Li Tl Li Tl Li Tl Li Tl Li Tl Li Tl Li Tl Li Tl Li Tl Li Tl Li Tl Li Tl", "substrate_atoms": 80, "positions_from_the_learned_potential_A": [[3.56, 5.53, 6.59], [1.78, 4.67, 7.26], [0.0, 2.26, 7.22], [1.78, 0.23, 7.61], [1.78, 6.5, 8.34], [1.79, 4.0, 9.28], [0.0, 3.12, 10.01], [1.78, 1.0, 10.2], [1.79, 5.91, 10.32], [0.0, 5.05, 11.0], [3.57, 2.63, 12.1], [1.79, 1.78, 12.84], [1.79, 6.73, 12.94], [3.57, 4.58, 13.05], [1.79, 3.73, 13.78], [1.79, 1.28, 14.89], [0.0, 0.44, 15.62], [3.57, 5.39, 15.73], [1.79, 3.23, 15.83], [0.0, 2.38, 16.56], [1.79, 7.04, 17.67], [0.0, 6.19, 18.41], [1.79, 4.04, 18.51], [3.57, 1.89, 18.61], [1.79, 1.04, 19.35], [3.57, 5.69, 20.46], [1.79, 4.84, 21.19], [0.0, 2.69, 21.29], [1.79, 0.54, 21.4], [1.79, 6.79, 22.13], [1.8, 4.34, 23.24], [0.02, 3.48, 23.94], [1.8, 1.34, 24.13], [1.8, 6.29, 24.17], [0.02, 5.43, 24.87], [0.06, 2.99, 26.01], [1.84, 2.22, 26.8], [3.55, 0.01, 26.95], [0.08, 4.91, 26.89], [1.87, 4.14, 27.7], [1.78, 12.63, 6.59], [3.57, 11.77, 7.26], [1.79, 9.37, 7.22], [3.56, 7.33, 7.61], [3.56, 13.6, 8.34], [0.0, 11.1, 9.28], [1.79, 10.23, 10.01], [3.57, 8.1, 10.2], [0.0, 13.02, 10.32], [1.79, 12.16, 11.0], [1.79, 9.73, 12.1], [0.0, 8.88, 12.84], [0.0, 13.83, 12.94], [1.79, 11.68, 13.05], [0.0, 10.83, 13.78], [3.57, 8.39, 14.89], [1.79, 7.54, 15.62], [1.79, 12.49, 15.73], [3.57, 10.34, 15.83], [1.79, 9.49, 16.56], [3.57, 14.14, 17.67], [1.79, 13.29, 18.41], [3.57, 11.14, 18.51], [1.79, 8.99, 18.61], [0.0, 8.14, 19.35], [1.79, 12.8, 20.46], [0.0, 11.95, 21.19], [1.79, 9.8, 21.29], [3.57, 7.64, 21.4], [0.0, 13.9, 22.13], [3.55, 11.47, 23.24], [1.76, 10.61, 23.92], [3.56, 8.44, 24.04], [3.55, 13.4, 24.22], [1.76, 12.52, 24.95], [1.75, 10.03, 25.93], [3.54, 9.19, 26.63], [1.81, 7.12, 26.85], [1.73, 11.88, 26.98], [3.51, 10.98, 27.68], [2.73, 9.77, 39.49], [0.95, 7.4, 39.39], [2.74, 7.4, 36.96], [0.95, 9.77, 37.14], [2.75, 9.77, 34.69], [0.96, 7.4, 34.69], [2.62, 7.34, 32.37], [1.09, 9.74, 32.05], [3.1, 10.34, 29.5], [0.41, 7.56, 29.79], [2.73, 5.03, 39.49], [0.95, 2.67, 39.39], [2.74, 2.67, 36.96], [0.95, 5.04, 37.14], [2.75, 5.03, 34.69], [0.96, 2.66, 34.69], [2.69, 2.73, 32.32], [0.75, 5.04, 31.95], [2.14, 4.9, 29.51], [0.99, 2.32, 29.96], [2.73, 0.3, 39.49], [0.95, 12.14, 39.39], [2.74, 12.14, 36.96], [0.95, 0.3, 37.14], [2.75, 0.3, 34.69], [0.96, 12.13, 34.69], [2.88, 12.06, 32.51], [0.85, 0.34, 32.35], [2.94, 0.16, 29.2], [1.26, 12.43, 30.27]], "relaxed_positions_A": [[3.56, 5.53, 6.59], [1.78, 4.67, 7.26], [0.0, 2.26, 7.22], [1.78, 0.23, 7.61], [1.78, 6.5, 8.34], [1.79, 4.0, 9.28], [0.0, 3.12, 10.01], [1.78, 1.0, 10.2], [1.79, 5.91, 10.32], [0.0, 5.05, 11.0], [3.57, 2.63, 12.1], [1.79, 1.78, 12.84], [1.79, 6.73, 12.94], [3.57, 4.58, 13.05], [1.79, 3.73, 13.78], [1.79, 1.28, 14.89], [0.0, 0.44, 15.62], [3.57, 5.39, 15.73], [1.79, 3.23, 15.83], [0.0, 2.38, 16.56], [1.79, 7.04, 17.67], [0.0, 6.19, 18.41], [1.79, 4.04, 18.51], [3.57, 1.89, 18.61], [1.79, 1.04, 19.35], [3.57, 5.69, 20.46], [1.79, 4.84, 21.19], [0.0, 2.69, 21.29], [1.79, 0.54, 21.4], [1.79, 6.79, 22.13], [1.8, 4.33, 23.23], [0.02, 3.48, 23.96], [1.79, 1.34, 24.11], [1.8, 6.29, 24.18], [0.01, 5.43, 24.89], [0.05, 2.99, 26.03], [1.83, 2.23, 26.82], [3.54, 0.02, 26.94], [0.07, 4.93, 26.92], [1.86, 4.15, 27.72], [1.78, 12.63, 6.59], [3.57, 11.77, 7.26], [1.79, 9.37, 7.22], [3.56, 7.33, 7.61], [3.56, 13.6, 8.34], [0.0, 11.1, 9.28], [1.79, 10.23, 10.01], [3.57, 8.1, 10.2], [0.0, 13.02, 10.32], [1.79, 12.16, 11.0], [1.79, 9.73, 12.1], [0.0, 8.88, 12.84], [0.0, 13.83, 12.94], [1.79, 11.68, 13.05], [0.0, 10.83, 13.78], [3.57, 8.39, 14.89], [1.79, 7.54, 15.62], [1.79, 12.49, 15.73], [3.57, 10.34, 15.83], [1.79, 9.49, 16.56], [3.57, 14.14, 17.67], [1.79, 13.29, 18.41], [3.57, 11.14, 18.51], [1.79, 8.99, 18.61], [0.0, 8.14, 19.35], [1.79, 12.8, 20.46], [0.0, 11.95, 21.19], [1.79, 9.8, 21.29], [3.57, 7.64, 21.4], [0.0, 13.9, 22.13], [3.55, 11.46, 23.24], [1.77, 10.61, 23.93], [3.56, 8.44, 24.04], [3.55, 13.4, 24.22], [1.76, 12.53, 24.95], [1.76, 10.05, 25.95], [3.56, 9.21, 26.66], [1.81, 7.13, 26.85], [1.75, 11.91, 26.98], [3.52, 11.02, 27.69], [2.7, 9.76, 39.49], [0.91, 7.4, 39.39], [2.7, 7.4, 36.96], [0.92, 9.77, 37.14], [2.71, 9.76, 34.69], [0.93, 7.4, 34.69], [2.63, 7.36, 32.28], [1.06, 9.77, 32.08], [3.07, 10.32, 29.51], [0.46, 7.6, 29.66], [2.7, 5.03, 39.49], [0.91, 2.66, 39.39], [2.7, 2.66, 36.96], [0.92, 5.03, 37.14], [2.71, 5.03, 34.69], [0.93, 2.66, 34.69], [2.69, 2.7, 32.31], [0.8, 5.0, 32.08], [2.12, 5.0, 29.54], [1.07, 2.32, 29.96], [2.7, 0.3, 39.49], [0.91, 12.13, 39.39], [2.7, 12.13, 36.96], [0.92, 0.3, 37.14], [2.71, 0.29, 34.69], [0.93, 12.13, 34.69], [2.84, 12.08, 32.49], [0.8, 0.33, 32.41], [2.99, 0.2, 29.2], [1.25, 12.46, 30.22]], "largest_force_eV_per_A": 0.053}, "run_times": ["structure search with the learned potential PET-MAD and D3 (110 atoms): 132 s on 16 vCPUs (AMD EPYC).", "r²SCAN+rVV10 potentials and edges of a bulk crystal in our DFT code (5 atoms): 5 s on 16 vCPUs (AMD EPYC).", "HSE06 band edges of a bulk crystal in our DFT code (5 atoms): 7 s on 16 vCPUs (AMD EPYC).", "r²SCAN+rVV10 relaxation of a slab in our DFT code, 3 runs (30 to 110 atoms): 41 to 462 s each on 16 vCPUs (Intel Xeon).", "r²SCAN+rVV10 single point of a slab in our DFT code, 3 runs (30 to 110 atoms): 26 to 276 s each on 16 vCPUs (Intel Xeon)."]}